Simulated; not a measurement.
{"formula": "MnSi3P3", "space_group": "P2_1", "property": "magnetic ground state among collinear orders", "method": {"name": "r²SCAN", "program": "dft", "known_error": "On metals of V to Ni other than oxides and halides in our tests, it told rightly whether a magnet has a net moment or is an antiferromagnet in 82 of 96, made strong magnets' net moments 14% too large on average, and gave moments to 13 of 22 that have no magnetic order. Its competing phases and elements may have used any of our builds. Put on one zero, their energies agreed within 0.13 meV per atom in nine of ten, but about one magnetic run in fifty ended in another state."}, "notes": ["The moments are spins alone, and a site's is that within a sphere whose radius is about 0.4 of its atom's shortest bond.", "A label such as Mn1 counts that element's sites, in the structure's order.", "r²SCAN can give a metal moments that are too large, or that the real one lacks, and can choose the wrong order."], "caution": "Some of these results are doubtful; see the notes after them.", "structure": {"cell": {"a": 6.053, "b": 5.821, "c": 13.038, "beta": 90.05}, "sites": [["Mn", "2a", 0.0015, 0, 0.1258], ["Mn", "2a", 0.4789, 0.5599, 0.3884], ["Si", "2a", 0.0634, 0.0221, 0.4314], ["Si", "2a", 0.0994, 0.8774, 0.9532], ["Si", "2a", 0.1715, -0.0014, 0.6796], ["Si", "2a", 0.3622, 0.4506, 0.9282], ["Si", "2a", 0.3718, 0.4662, 0.2183], ["Si", "2a", 0.4667, 0.4347, 0.6732], ["P", "2a", 0.0229, 0.6094, 0.1761], ["P", "2a", 0.1184, 0.6346, 0.4264], ["P", "2a", 0.1293, 0.6062, 0.7106], ["P", "2a", 0.3622, 0.0754, 0.1816], ["P", "2a", 0.404, 0.1836, 0.4459], ["P", "2a", 0.4466, 0.0577, 0.9291]], "relaxed_in": "r²SCAN", "starting_structure": "a guess, made by putting other elements into another crystal's structure, and relaxing or resizing it with learned potentials"}, "values": {"magnetic_order": "ferromagnetic", "kind_of_order_is_decided_in_this_method": false, "net_moment_μB_per_formula_unit": 2.0, "magnetisation_T": 0.2, "site_moments_μB": {"Mn1": 2.41, "Mn2": 1.91, "Si2": -0.07, "Si3": -0.03, "Si4": -0.05, "P3": -0.04, "P4": -0.03}, "spin_polarisation_at_fermi_level_percent": -100, "whole_band_gap_of_the_insulating_spin_eV": 1.28, "list_of_orders": [{"order": "parallel spins", "energy_meV_per_magnetic_atom": 0}, {"order": "spins opposed in none of the Mn2–Mn2 pairs at 4.12 Å, all of the Mn1–Mn1 pairs at 4.39 Å and none of the Mn1–Mn2 pairs at 5.16 Å", "energy_meV_per_magnetic_atom": 4.9}, {"order": "spins opposed in all of the Mn2–Mn2 pairs at 4.12 Å, none of the Mn1–Mn1 pairs at 4.39 Å and none of the Mn1–Mn2 pairs at 5.16 Å", "energy_meV_per_magnetic_atom": 13.5}]}, "ground_state": {"method": "r²SCAN", "program": "dft", "energy_above_hull_meV_per_atom": 83}, "notes_on_the_results": {"notes": ["By their coarse meshes of k-points, the list's energies can be several meV off.", "The polarisation is averaged over about 0.1 eV, and is negative since it favours the minority spin.", "The magnetic order is undecided, since the lowest states are too close to rank with confidence. One of them has opposed spins and no net moment, and the values are for another.", "This is the lowest state found from 26 collinear starts. The list's distances and energies, per Mn, are from rougher runs with fewer k-points, on the structure relaxed from parallel spins. With the two compared states relaxed and with the full k-points, the best other state lies 3.7 meV per Mn higher. The list leaves out further states, from +16.1 up.", "It is a half-metal, with its gap in the majority spin."]}}